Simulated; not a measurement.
{"material": "P-4m2 AlGaAs₂(112) [zincblende (110)] on Pbcn CaNb₂O₆(100)", "family": "junctions of semiconductors and insulators", "design": {"substrate": "CaNb2O6", "film": "AlGaAs2", "fit": 1}, "method": "One abrupt interface between two stoichiometric slabs in vacuum, at 0 K, with the film strained to the substrate. Indices are on the axes of each space group's standard setting. Each crystal was relaxed beforehand in r²SCAN+rVV10 in VASP. The learned potential PET-MAD ranked its faces and endings, and with D3 chose the arrangement, and but for magnetic metals and some other magnets set the film's thinning and inner displacements and each slab's far face, which DFT holds as they are. r²SCAN+rVV10 in our DFT code (PAW, 480 eV, dipole correction) relaxed up to 6 Å on each side of the interface, and the same atoms of each slab alone, for up to three pairs of endings. The values are those of the pair with the highest work of separation less the cost of its two cuts, which is the potential's less what the bare slabs gain in DFT. Band edges are those of the unstrained bulk crystals in HSE06, plus any spin–orbit shift from r²SCAN in VASP, lined up by the atoms' potentials in each slab's middle, and followed to the interface along any field there.", "check_against_measurements": {"summary": "The valence offsets were compared with published measurements on 103 pairs, whatever face was measured, and the conduction offsets on 40, many of them derived from measured gaps. They were 0.91 and 0.93 eV off (root mean square). Half of the valence offsets were within 0.38 eV, but 19 missed by over 1 eV, and the worst by 3.9 eV. Sorted afterwards, those with a face that is said to be made neutral by a partly filled plane, or with a warning of a field, did no better than predicting no change, and those with a gap of over 6 eV were about 1.2 eV off. The work and the dipole are unchecked. About a fifth of the library was added after this comparison: most of its magnets, ordered alloys and semimetals, every crystal of over 24 atoms, and those with Pr, Nd or a noble gas.", "properties": {"valence offset": {"bar": "missed, with a mean error in a change of 0.92 eV, against a bar of 0.35 and 1.76 for predicting no change", "least_change_taken_as_resolved": "0.95 eV"}, "conduction offset": {"bar": "missed, with a mean error in a change of 0.70 eV, against a bar of 0.35 and 1.42 for predicting no change", "least_change_taken_as_resolved": "0.95 eV"}}}, "warnings": ["Only those faces of CaNb₂O₆ that have small cells were tried, so it may have one of lower energy.", "AlGaAs₂ is a small ordered cell, which stands for a crystal whose mixed atoms are usually disordered. Its gap and band edges may differ from a random one's by a few tenths of an eV.", "Nothing tests how far the two crystals would react in time, or whether this interface could be grown. Other faces, endings or oxygen contents can give very different values."], "caution": "Some of these results are doubtful; see the notes after them.", "substrate": {"formula": "CaNb2O6", "space_group": "Pbcn", "lattice_lengths_A": [14.981, 5.737, 5.206], "face": "(100)", "cells_in_the_ending": 1, "outer_planes_before_relaxing": "Ca, O₄ at 1.4 Å, Nb₂ at 2.5 Å (the cut goes through a plane of Ca₂, and leaves it partly filled, with Ca)", "on_the_relaxed_bare_face": "each element's outermost atom lies at a depth of 0.0 Å for Ca, 0.8 Å for O and 2.0 Å for Nb", "hse06_gap_eV": 5.28, "r2scan_rvv10_gap_without_spin_orbit_coupling_eV": 4.18, "spin_orbit_coupling_included": true, "bare_ionisation_energy_eV": 4.62, "bare_electron_affinity_eV": -0.66}, "film": {"formula": "AlGaAs2", "space_group": "P-4m2", "lattice_lengths_A": [3.996, 3.996, 5.672], "face": "(112)", "cells_in_the_ending": 1, "outer_planes_before_relaxing": "AlGaAs₂, AlGaAs₂ at 2.0 Å", "on_the_relaxed_bare_face": "each element's outermost atom lies at a depth of 0.0 Å for As, 0.7 Å for Al and 0.7 Å for Ga", "note": "The lattice lengths are the unstrained crystal's, and the bare levels the strained film's.", "hse06_gap_eV": 1.75, "r2scan_rvv10_gap_without_spin_orbit_coupling_eV": 1.46, "spin_orbit_coupling_included": true, "bare_ionisation_energy_eV": 5.44, "bare_electron_affinity_eV": 3.69}, "fit": "2 cells of AlGaAs₂(112) on 3 of CaNb₂O₆(100), with [1-10] along [010], in 89.6 Å² and 250 atoms; the film is strained by +1.5% and −2.5% in the plane and +0.0% along its normal", "values": {"valence_offset_eV": 1.78, "conduction_offset_eV": -1.75, "work_of_separation_J_per_m2": 0.64, "shortest_distance_across_A": 1.78, "interface_dipole_eV": 2.6, "alignment": "straddling (type I), with the lower conduction edge in AlGaAs₂ and the higher valence edge in AlGaAs₂"}, "standard_errors": {}, "definitions": {"valence_offset_eV": "The film's valence edge less the substrate's.", "conduction_offset_eV": "The film's conduction edge less the substrate's.", "work_of_separation_J_per_m2": "The energy to part the interface into two relaxed slabs, with the film still strained.", "shortest_distance_across_A": "The shortest distance between an atom of the substrate and one of the film.", "interface_dipole_eV": "How far joining raises the film's levels against the substrate's, from where a common vacuum level puts them."}, "search": ["the learned potential PET-MAD, with D3's dispersion, relaxed 32 placings, and has a work of separation of 0.67 J/m² for this one", "CaNb₂O₆ ends, before relaxing and in one cell of its face, in Ca, O₄ at 1.4 Å, Nb₂ at 2.5 Å (the cut goes through a plane of Ca₂, and leaves it partly filled, with Ca)", "AlGaAs₂ ends, before relaxing and in one cell of its face, in AlGaAs₂, AlGaAs₂ at 2.0 Å", "AlGaAs₂'s indices are on its ordered cell's axes, and its (112) is the (110) face of its parent zincblende"], "other_endings": [], "bonding": "shortest distance across 1.78 Å (Al–O, the film's atom first); contacts within 1.17 times their covalent radii and 0.7 Å of both atoms' shortest: Al–O 1.1 per nm² at 1.78 Å, As–Ca 4.5 per nm² at 2.84–3.17 Å", "structure": {"cell_A": [[0.0, 5.737, 0.0], [-15.619, 0.0, 0.0], [0.0, 0.0, 57.6]], "symbols": "Ca O O O O Nb Nb O O O O Nb Nb O O O O Ca Ca O O O O Nb Nb O O O O Nb Nb O O O O Ca Ca O O O O Nb Nb O O O O Nb Nb O O O O Ca Ca O O O O Nb Nb O O O O Nb Nb O O O O Ca Ca O O O O Nb Nb O O O O Nb Nb O O O O Ca Ca O O O O Nb Nb O O O O Nb Nb O O O O Ca Ca O O O O Nb Nb O O O O Nb Nb O O O O Ca Ca O O O O Nb Nb O O O O Nb Nb O O O O Ca Ca O O O O Nb Nb O O O O Nb Nb O O O O Ca As Ga Al As As Ga Al As As Ga Al As As Ga Al As As Ga Al As As Ga Al As As Ga Al As As Ga Al As As Ga Al As As Ga Al As As Ga Al As As Ga Al As As Ga Al As As Ga Al As As Ga Al As As Ga Al As As Ga Al As As Ga Al As As Ga Al As As Ga Al As As Ga Al As As Ga Al As", "substrate_atoms": 162, "positions_from_the_learned_potential_A": [[-6.43, 4.19, 6.84], [-7.25, 2.34, 7.62], [-9.83, 3.45, 7.76], [-5.35, 0.3, 7.83], [-7.86, 5.35, 7.92], [-6.76, 1.12, 8.81], [-9.36, 4.71, 8.93], [-8.48, 0.84, 10.01], [-5.86, 4.96, 10.06], [-5.86, 2.09, 10.23], [-8.46, 3.67, 10.28], [-9.38, 1.8, 11.42], [-6.77, 3.94, 11.43], [-7.87, 2.48, 12.42], [-5.27, 3.26, 12.42], [-9.92, 0.54, 12.57], [-7.32, 5.2, 12.57], [-6.51, 1.29, 13.9], [-9.11, 4.45, 13.9], [-5.7, 5.2, 15.23], [-8.3, 0.54, 15.23], [-7.75, 3.26, 15.38], [-10.35, 2.48, 15.38], [-6.25, 3.94, 16.37], [-8.85, 1.79, 16.37], [-9.77, 3.66, 17.53], [-7.16, 2.08, 17.53], [-7.16, 4.95, 17.75], [-9.77, 0.79, 17.75], [-8.85, 4.66, 18.92], [-6.25, 1.07, 18.92], [-10.35, 5.35, 19.91], [-7.75, 0.39, 19.91], [-8.3, 3.41, 20.06], [-5.7, 2.33, 20.06], [-9.11, 1.58, 21.39], [-6.51, 4.16, 21.39], [-7.32, 2.33, 22.72], [-9.92, 3.41, 22.72], [-5.27, 0.39, 22.87], [-7.87, 5.35, 22.87], [-6.77, 1.07, 23.86], [-9.35, 4.65, 23.86], [-8.48, 0.79, 25.04], [-5.85, 4.92, 25.0], [-5.87, 2.0, 25.29], [-8.45, 3.66, 25.22], [-9.37, 1.8, 26.44], [-6.72, 3.88, 26.4], [-7.93, 2.58, 27.42], [-5.16, 3.27, 27.3], [-9.9, 0.59, 27.63], [-7.18, 5.16, 27.55], [-9.05, 4.49, 28.43], [-1.23, 4.19, 6.84], [-2.04, 2.34, 7.62], [-4.62, 3.45, 7.76], [-0.14, 0.3, 7.83], [-2.66, 5.35, 7.92], [-1.56, 1.12, 8.81], [-4.16, 4.71, 8.93], [-3.27, 0.84, 10.01], [-0.65, 4.96, 10.06], [-0.65, 2.09, 10.23], [-3.25, 3.67, 10.28], [-4.17, 1.8, 11.42], [-1.56, 3.94, 11.43], [-2.66, 2.48, 12.42], [-0.06, 3.26, 12.42], [-4.72, 0.54, 12.57], [-2.11, 5.2, 12.57], [-1.3, 1.29, 13.9], [-3.9, 4.45, 13.9], [-0.49, 5.2, 15.23], [-3.09, 0.54, 15.23], [-2.54, 3.26, 15.38], [-5.15, 2.48, 15.38], [-1.04, 3.94, 16.37], [-3.64, 1.79, 16.37], [-4.56, 3.66, 17.53], [-1.96, 2.08, 17.53], [-1.96, 4.95, 17.75], [-4.56, 0.79, 17.75], [-3.64, 4.66, 18.92], [-1.04, 1.07, 18.92], [-5.15, 5.35, 19.91], [-2.54, 0.39, 19.91], [-3.09, 3.41, 20.06], [-0.49, 2.33, 20.06], [-3.9, 1.58, 21.39], [-1.3, 4.16, 21.39], [-2.11, 2.33, 22.72], [-4.72, 3.41, 22.72], [-0.06, 0.39, 22.87], [-2.66, 5.35, 22.87], [-1.56, 1.06, 23.85], [-4.17, 4.66, 23.86], [-3.25, 0.74, 25.04], [-0.62, 4.89, 25.0], [-0.63, 1.93, 25.34], [-3.22, 3.62, 25.18], [-4.16, 1.69, 26.48], [-1.55, 3.81, 26.33], [-2.68, 2.49, 27.37], [-15.56, 3.24, 27.31], [-4.55, 0.49, 27.71], [-1.93, 5.09, 27.5], [-3.72, 4.33, 28.57], [-11.64, 4.19, 6.84], [-12.45, 2.34, 7.62], [-15.04, 3.45, 7.76], [-10.56, 0.3, 7.83], [-13.07, 5.35, 7.92], [-11.97, 1.12, 8.81], [-14.57, 4.71, 8.93], [-13.68, 0.84, 10.01], [-11.07, 4.96, 10.06], [-11.07, 2.09, 10.23], [-13.66, 3.67, 10.28], [-14.58, 1.8, 11.42], [-11.97, 3.94, 11.43], [-13.08, 2.48, 12.42], [-10.47, 3.26, 12.42], [-15.13, 0.54, 12.57], [-12.53, 5.2, 12.57], [-11.71, 1.29, 13.9], [-14.32, 4.45, 13.9], [-10.9, 5.2, 15.23], [-13.51, 0.54, 15.23], [-12.96, 3.26, 15.38], [-15.56, 2.48, 15.38], [-11.45, 3.94, 16.37], [-14.06, 1.79, 16.37], [-14.97, 3.66, 17.53], [-12.37, 2.08, 17.53], [-12.37, 4.95, 17.75], [-14.97, 0.79, 17.75], [-14.06, 4.66, 18.92], [-11.45, 1.07, 18.92], [-15.56, 5.35, 19.91], [-12.96, 0.39, 19.91], [-13.51, 3.41, 20.06], [-10.9, 2.33, 20.06], [-14.32, 1.58, 21.39], [-11.71, 4.16, 21.39], [-12.53, 2.33, 22.72], [-15.13, 3.41, 22.72], [-10.47, 0.39, 22.87], [-13.08, 5.35, 22.87], [-11.98, 1.05, 23.84], [-14.58, 4.64, 23.87], [-13.73, 0.74, 25.15], [-11.07, 4.95, 24.97], [-11.1, 2.04, 25.24], [-13.69, 3.55, 25.2], [-14.56, 1.68, 26.61], [-11.98, 3.9, 26.28], [-13.09, 2.46, 27.37], [-10.47, 3.33, 27.28], [-15.05, 0.75, 28.34], [-12.59, 5.17, 27.38], [-14.21, 4.38, 28.53], [-13.3, 2.69, 50.76], [-15.24, 1.47, 50.06], [-3.54, 1.47, 50.08], [-1.58, 2.67, 50.76], [-3.53, 5.36, 48.52], [-13.3, 3.91, 48.61], [-1.59, 3.9, 48.63], [-15.26, 5.36, 48.5], [-1.57, 2.53, 46.56], [-3.53, 1.07, 46.52], [-15.25, 1.05, 46.51], [-13.31, 2.52, 46.55], [-15.24, 5.36, 44.54], [-1.58, 3.92, 44.54], [-13.29, 3.91, 44.53], [-3.54, 5.38, 44.54], [-13.29, 2.49, 42.53], [-15.26, 1.05, 42.54], [-3.54, 1.04, 42.53], [-1.59, 2.51, 42.54], [-3.54, 5.36, 40.53], [-13.31, 3.92, 40.54], [-1.59, 3.91, 40.53], [-15.27, 5.38, 40.54], [-1.59, 2.49, 38.53], [-3.56, 1.05, 38.54], [-15.26, 1.04, 38.53], [-13.32, 2.51, 38.54], [-15.27, 5.36, 36.53], [-1.61, 3.92, 36.54], [-13.32, 3.91, 36.53], [-3.57, 5.38, 36.53], [-13.34, 2.5, 34.55], [-15.28, 1.01, 34.43], [-3.51, 1.05, 34.55], [-1.58, 2.53, 34.5], [-3.49, 5.33, 32.56], [-13.45, 3.91, 32.55], [-1.49, 3.9, 32.46], [-15.28, 5.48, 32.24], [-1.66, 2.73, 30.33], [-11.4, 1.34, 31.05], [-15.3, 1.33, 30.03], [-13.28, 2.61, 30.53], [-5.49, 2.69, 50.76], [-7.43, 1.47, 50.06], [-11.35, 1.47, 50.08], [-9.39, 2.67, 50.76], [-11.34, 5.36, 48.52], [-5.49, 3.91, 48.61], [-9.4, 3.9, 48.63], [-7.45, 5.36, 48.5], [-9.38, 2.53, 46.56], [-11.34, 1.07, 46.52], [-7.44, 1.05, 46.51], [-5.5, 2.52, 46.55], [-7.43, 5.36, 44.54], [-9.39, 3.92, 44.54], [-5.48, 3.91, 44.53], [-11.35, 5.38, 44.54], [-5.48, 2.49, 42.53], [-7.45, 1.05, 42.54], [-11.34, 1.04, 42.53], [-9.4, 2.51, 42.54], [-11.35, 5.36, 40.53], [-5.5, 3.92, 40.54], [-9.4, 3.91, 40.53], [-7.46, 5.38, 40.54], [-9.4, 2.49, 38.53], [-11.37, 1.05, 38.54], [-7.45, 1.04, 38.53], [-5.51, 2.51, 38.54], [-7.46, 5.36, 36.53], [-9.42, 3.92, 36.54], [-5.51, 3.91, 36.53], [-11.38, 5.38, 36.53], [-5.48, 2.48, 34.56], [-7.46, 1.06, 34.58], [-11.38, 1.06, 34.57], [-9.42, 2.5, 34.56], [-11.39, 5.29, 32.62], [-5.47, 3.89, 32.57], [-9.41, 3.88, 32.56], [-7.44, 5.32, 32.59], [-9.4, 2.5, 30.54], [-3.52, 1.46, 31.04], [-7.37, 1.4, 31.05], [-5.48, 2.67, 30.44]], "relaxed_positions_A": [[-6.43, 4.19, 6.84], [-7.25, 2.34, 7.62], [-9.83, 3.45, 7.76], [-5.35, 0.3, 7.83], [-7.86, 5.35, 7.92], [-6.76, 1.12, 8.81], [-9.36, 4.71, 8.93], [-8.48, 0.84, 10.01], [-5.86, 4.96, 10.06], [-5.86, 2.09, 10.23], [-8.46, 3.67, 10.28], [-9.38, 1.8, 11.42], [-6.77, 3.94, 11.43], [-7.87, 2.48, 12.42], [-5.27, 3.26, 12.42], [-9.92, 0.54, 12.57], [-7.32, 5.2, 12.57], [-6.51, 1.29, 13.9], [-9.11, 4.45, 13.9], [-5.7, 5.2, 15.23], [-8.3, 0.54, 15.23], [-7.75, 3.26, 15.38], [-10.35, 2.48, 15.38], [-6.25, 3.94, 16.37], [-8.85, 1.79, 16.37], [-9.77, 3.66, 17.53], [-7.16, 2.08, 17.53], [-7.16, 4.95, 17.75], [-9.77, 0.79, 17.75], [-8.85, 4.66, 18.92], [-6.25, 1.07, 18.92], [-10.35, 5.35, 19.91], [-7.75, 0.39, 19.91], [-8.3, 3.41, 20.06], [-5.7, 2.33, 20.06], [-9.11, 1.58, 21.39], [-6.51, 4.16, 21.39], [-7.32, 2.33, 22.72], [-9.92, 3.41, 22.72], [-5.27, 0.39, 22.87], [-7.87, 5.35, 22.87], [-6.77, 1.07, 23.86], [-9.35, 4.65, 23.86], [-8.48, 0.79, 25.04], [-5.85, 4.92, 25.0], [-5.86, 2.0, 25.29], [-8.44, 3.67, 25.22], [-9.38, 1.79, 26.44], [-6.73, 3.89, 26.4], [-7.93, 2.57, 27.43], [-5.17, 3.27, 27.31], [-9.93, 0.59, 27.62], [-7.2, 5.18, 27.53], [-9.06, 4.5, 28.44], [-1.23, 4.19, 6.84], [-2.04, 2.34, 7.62], [-4.62, 3.45, 7.76], [-0.14, 0.3, 7.83], [-2.66, 5.35, 7.92], [-1.56, 1.12, 8.81], [-4.16, 4.71, 8.93], [-3.27, 0.84, 10.01], [-0.65, 4.96, 10.06], [-0.65, 2.09, 10.23], [-3.25, 3.67, 10.28], [-4.17, 1.8, 11.42], [-1.56, 3.94, 11.43], [-2.66, 2.48, 12.42], [-0.06, 3.26, 12.42], [-4.72, 0.54, 12.57], [-2.11, 5.2, 12.57], [-1.3, 1.29, 13.9], [-3.9, 4.45, 13.9], [-0.49, 5.2, 15.23], [-3.09, 0.54, 15.23], [-2.54, 3.26, 15.38], [-5.15, 2.48, 15.38], [-1.04, 3.94, 16.37], [-3.64, 1.79, 16.37], [-4.56, 3.66, 17.53], [-1.96, 2.08, 17.53], [-1.96, 4.95, 17.75], [-4.56, 0.79, 17.75], [-3.64, 4.66, 18.92], [-1.04, 1.07, 18.92], [-5.15, 5.35, 19.91], [-2.54, 0.39, 19.91], [-3.09, 3.41, 20.06], [-0.49, 2.33, 20.06], [-3.9, 1.58, 21.39], [-1.3, 4.16, 21.39], [-2.11, 2.33, 22.72], [-4.72, 3.41, 22.72], [-0.06, 0.39, 22.87], [-2.66, 5.35, 22.87], [-1.57, 1.06, 23.86], [-4.17, 4.66, 23.86], [-3.25, 0.76, 25.05], [-0.61, 4.89, 25.0], [-0.62, 1.94, 25.33], [-3.21, 3.63, 25.18], [-4.17, 1.69, 26.48], [-1.55, 3.81, 26.32], [-2.68, 2.49, 27.38], [-15.56, 3.24, 27.31], [-4.58, 0.49, 27.72], [-1.93, 5.09, 27.49], [-3.72, 4.35, 28.55], [-11.64, 4.19, 6.84], [-12.45, 2.34, 7.62], [-15.04, 3.45, 7.76], [-10.56, 0.3, 7.83], [-13.07, 5.35, 7.92], [-11.97, 1.12, 8.81], [-14.57, 4.71, 8.93], [-13.68, 0.84, 10.01], [-11.07, 4.96, 10.06], [-11.07, 2.09, 10.23], [-13.66, 3.67, 10.28], [-14.58, 1.8, 11.42], [-11.97, 3.94, 11.43], [-13.08, 2.48, 12.42], [-10.47, 3.26, 12.42], [-15.13, 0.54, 12.57], [-12.53, 5.2, 12.57], [-11.71, 1.29, 13.9], [-14.32, 4.45, 13.9], [-10.9, 5.2, 15.23], [-13.51, 0.54, 15.23], [-12.96, 3.26, 15.38], [-15.56, 2.48, 15.38], [-11.45, 3.94, 16.37], [-14.06, 1.79, 16.37], [-14.97, 3.66, 17.53], [-12.37, 2.08, 17.53], [-12.37, 4.95, 17.75], [-14.97, 0.79, 17.75], [-14.06, 4.66, 18.92], [-11.45, 1.07, 18.92], [-15.56, 5.35, 19.91], [-12.96, 0.39, 19.91], [-13.51, 3.41, 20.06], [-10.9, 2.33, 20.06], [-14.32, 1.58, 21.39], [-11.71, 4.16, 21.39], [-12.53, 2.33, 22.72], [-15.13, 3.41, 22.72], [-10.47, 0.39, 22.87], [-13.08, 5.35, 22.87], [-11.98, 1.06, 23.84], [-14.58, 4.64, 23.86], [-13.72, 0.76, 25.14], [-11.07, 4.95, 24.97], [-11.09, 2.05, 25.24], [-13.68, 3.56, 25.2], [-14.55, 1.68, 26.61], [-11.98, 3.91, 26.28], [-13.09, 2.46, 27.38], [-10.48, 3.33, 27.29], [-15.05, 0.75, 28.36], [-12.61, 5.18, 27.37], [-14.22, 4.39, 28.53], [-13.29, 2.68, 50.77], [-15.23, 1.46, 50.07], [-3.53, 1.46, 50.09], [-1.57, 2.66, 50.77], [-3.52, 5.35, 48.53], [-13.29, 3.9, 48.62], [-1.58, 3.89, 48.64], [-15.25, 5.35, 48.51], [-1.56, 2.52, 46.57], [-3.52, 1.06, 46.53], [-15.24, 1.04, 46.52], [-13.3, 2.51, 46.55], [-15.23, 5.35, 44.54], [-1.57, 3.91, 44.55], [-13.28, 3.9, 44.54], [-3.53, 5.37, 44.55], [-13.28, 2.48, 42.54], [-15.25, 1.04, 42.55], [-3.53, 1.03, 42.54], [-1.58, 2.5, 42.55], [-3.53, 5.35, 40.54], [-13.3, 3.91, 40.55], [-1.58, 3.9, 40.54], [-15.26, 5.37, 40.54], [-1.58, 2.48, 38.54], [-3.55, 1.04, 38.55], [-15.25, 1.03, 38.54], [-13.31, 2.5, 38.54], [-15.26, 5.35, 36.54], [-1.6, 3.91, 36.55], [-13.31, 3.9, 36.54], [-3.56, 5.37, 36.54], [-13.34, 2.49, 34.56], [-15.28, 1.0, 34.44], [-3.5, 1.05, 34.55], [-1.57, 2.53, 34.51], [-3.49, 5.32, 32.56], [-13.44, 3.89, 32.55], [-1.49, 3.88, 32.45], [-15.28, 5.48, 32.25], [-1.65, 2.73, 30.32], [-11.39, 1.32, 31.03], [-15.3, 1.33, 30.02], [-13.27, 2.6, 30.53], [-5.48, 2.68, 50.77], [-7.42, 1.46, 50.07], [-11.34, 1.46, 50.09], [-9.38, 2.66, 50.77], [-11.33, 5.35, 48.53], [-5.48, 3.9, 48.62], [-9.39, 3.89, 48.64], [-7.44, 5.35, 48.51], [-9.37, 2.52, 46.57], [-11.33, 1.06, 46.53], [-7.44, 1.04, 46.52], [-5.49, 2.51, 46.55], [-7.42, 5.35, 44.54], [-9.38, 3.91, 44.55], [-5.47, 3.9, 44.54], [-11.34, 5.37, 44.55], [-5.47, 2.48, 42.54], [-7.44, 1.04, 42.55], [-11.33, 1.03, 42.54], [-9.39, 2.5, 42.55], [-11.34, 5.35, 40.54], [-5.49, 3.91, 40.55], [-9.39, 3.9, 40.54], [-7.45, 5.37, 40.54], [-9.39, 2.48, 38.54], [-11.36, 1.04, 38.55], [-7.44, 1.03, 38.54], [-5.5, 2.5, 38.54], [-7.45, 5.35, 36.54], [-9.41, 3.91, 36.55], [-5.5, 3.9, 36.54], [-11.37, 5.37, 36.54], [-5.48, 2.48, 34.56], [-7.45, 1.05, 34.58], [-11.38, 1.05, 34.56], [-9.41, 2.49, 34.58], [-11.39, 5.27, 32.61], [-5.46, 3.88, 32.56], [-9.41, 3.86, 32.56], [-7.44, 5.3, 32.59], [-9.4, 2.5, 30.54], [-3.51, 1.46, 31.02], [-7.37, 1.39, 31.04], [-5.49, 2.67, 30.43]], "largest_force_eV_per_A": 0.077}, "notes_on_the_results": {"warnings": ["CaNb₂O₆'s bare levels, and so the dipole, are those of its partly filled plane, and may be far from a real surface's. So may the line-up, where the crystals hardly bond."]}, "run_times": ["structure search with the learned potential PET-MAD and D3 (250 atoms): 485 s on 16 vCPUs (AMD EPYC).", "r²SCAN+rVV10 potentials and edges of a bulk crystal in our DFT code, 2 runs (4 to 36 atoms): 7 to 12 s each on 16 vCPUs (AMD EPYC, Intel Xeon).", "HSE06 band edges of a bulk crystal in our DFT code (36 atoms): 21 s on 60 vCPUs (AMD EPYC).", "HSE06 band edges of a bulk crystal in our DFT code (4 atoms): 9 s on 16 vCPUs (AMD EPYC).", "r²SCAN+rVV10 relaxation of a slab in our DFT code, 3 runs (88 to 250 atoms): 92 to 1,303 s each on 16 vCPUs (AMD EPYC, Intel Xeon).", "r²SCAN+rVV10 single point of a slab in our DFT code, 3 runs (88 to 250 atoms): 53 to 352 s each on 16 vCPUs (AMD EPYC, Intel Xeon)."]}